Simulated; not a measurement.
{"material": "P6/mmm TiB₂(10-11) on C2/c VS₄(11-1)", "family": "metals on semiconductors and insulators", "design": {"substrate": "VS4", "film": "TiB2", "fit": 1}, "method": "One abrupt interface between two stoichiometric slabs in vacuum, at 0 K, with the film strained to the substrate. Indices are on the axes of each space group's standard setting. Each crystal was relaxed beforehand in r²SCAN+rVV10 in VASP. The learned potential PET-MAD ranked its faces and endings, and with D3 chose the arrangement, and but for magnetic metals and some other magnets set the film's thinning and inner displacements and each slab's far face, which DFT holds as they are. r²SCAN+rVV10 in our DFT code (PAW, 480 eV, dipole correction) relaxed up to 6 Å on each side of the interface, and the same atoms of each slab alone, for up to three pairs of endings. The values are those of the pair with the highest work of separation less the cost of its two cuts, which is the potential's less what the bare slabs gain in DFT. Band edges are those of the unstrained bulk crystals in HSE06, plus any spin–orbit shift from r²SCAN in VASP, lined up by the atoms' potentials in each slab's middle, and followed to the interface along any field there.", "check_against_measurements": {"summary": "The barriers were compared with published measurements on 249 pairs, whatever face was measured and with a pair's two barriers related by its measured gap, and were 0.45 eV off for electrons and 0.53 for holes (root mean square), with the largest misses on wide gaps. Their differences between two substrates under one metal beat predicting none, though for electrons only narrowly without the gaps of over 5 eV, but those between two metals on one substrate didn't: they were 0.44 eV off against 0.38, though 70% of those measured at 0.2 eV or more had the right sign. The works were compared with those of 62 pairs, mostly from liquid drops on ceramics or glass and then raised by 28% (the median by which the solid metals' calculated surface energies exceed their liquids' measured surface tensions), and were 0.76 J/m² too high on average, most of all on nitrides, SiC and diamond, and their differences were worse than predicting none (1.04 against 0.54 J/m²). The dipole is unchecked. Where two metals' barriers were calculated to differ by 0.65 eV or more, the measured difference was typically a third of that, so a ranking of metals is the calculation's, and may not hold in real contacts. The 25 electron barriers that were calculated at 0.6 eV or less, with 1.5 eV or more for holes, were 0.5 eV too low on average. About a fifth of the library was added after this comparison: most of its magnets, ordered alloys and semimetals, every crystal of over 24 atoms, and those with Pr, Nd or a noble gas. Eleven electron barriers with those metals, seven of them Cr's, were then 0.77 eV off, or 0.43 without Cr on BN, which was 2.2 eV too low. Three more were stopped unfinished.", "properties": {"electron barrier": {"bar": "missed, with an error in a change of substrate of 0.63 eV, against a bar of 0.40 and 1.31 for predicting no change", "least_change_taken_as_resolved": "0.65 eV"}, "hole barrier": {"bar": "missed, with an error in a change of substrate of 0.80 eV, against a bar of 0.40 and 1.71 for predicting no change", "least_change_taken_as_resolved": "0.8 eV"}}, "failed": {"a barrier's change between two metals on one substrate": "an error of 0.44 eV, against a bar of 0.40 and 0.38 for predicting no change", "work of separation": "an error in a change of 1.04 J/m², against a bar of 0.45 and 0.54 for predicting no change"}}, "known_limit": "Against measurements of liquid metals on crystals with a gap, this method's works of separation did worse than predicting no change. They are those of ideal, clean faces, and can be many times the measured ones, above all on diamond, SiC and nitrides.", "warnings": ["Nothing tests how far the two crystals would react in time, or whether this interface could be grown. Other faces, endings or oxygen contents can give very different values."], "caution": "Some of these results are doubtful; see the notes after them.", "substrate": {"formula": "VS4", "space_group": "C2/c", "lattice_lengths_A": [12.632, 10.431, 6.786], "face": "(11-1)", "cells_in_the_ending": 1, "outer_planes_before_relaxing": "S₃, S₂ at 0.6 Å, S₃ at 1.1 Å, V₄ at 1.9 Å", "on_the_relaxed_bare_face": "each element's outermost atom lies at a depth of 0.0 Å for S and 1.9 Å for V", "hse06_gap_eV": 1.56, "r2scan_rvv10_gap_without_spin_orbit_coupling_eV": 1.04, "spin_orbit_coupling_included": false, "bare_ionisation_energy_eV": 5.35, "bare_electron_affinity_eV": 3.79}, "film": {"formula": "TiB2", "space_group": "P6/mmm", "lattice_lengths_A": [3.026, 3.026, 3.219], "face": "(10-11)", "cells_in_the_ending": 1, "outer_planes_before_relaxing": "B, Ti at 0.3 Å, B at 0.7 Å, B at 2.0 Å", "on_the_relaxed_bare_face": "each element's outermost atom lies at a depth of 0.0 Å for B and 0.3 Å for Ti", "note": "The lattice lengths are the unstrained crystal's, and the bare levels the strained film's.", "bare_work_function_eV": 4.62}, "fit": "6 cells of TiB₂(10-11) on 1 of VS₄(11-1), with [10-1-2] along [1-10], in 73.8 Å² and 188 atoms; the film is strained by +1.1% and −3.1% in the plane and +0.3% along its normal", "values": {"electron_barrier_eV": 1.04, "hole_barrier_eV": 0.51, "work_of_separation_J_per_m2": 2.09, "shortest_distance_across_A": 1.83, "interface_dipole_eV": -0.22}, "standard_errors": {}, "definitions": {"electron_barrier_eV": "The substrate's conduction edge less the Fermi level.", "hole_barrier_eV": "The Fermi level less the substrate's valence edge.", "work_of_separation_J_per_m2": "The energy to part the interface into two relaxed slabs, with the film still strained.", "shortest_distance_across_A": "The shortest distance between an atom of the substrate and one of the film.", "interface_dipole_eV": "How far joining raises the film's levels against the substrate's, from where a common vacuum level puts them."}, "search": ["the learned potential PET-MAD, with D3's dispersion, relaxed 32 placings, and has a work of separation of 2.52 J/m² for this one", "VS₄ ends, before relaxing and in one cell of its face, in S₃, S₂ at 0.6 Å, S₃ at 1.1 Å, V₄ at 1.9 Å", "TiB₂ ends, before relaxing and in one cell of its face, in B, Ti at 0.3 Å, B at 0.7 Å, B at 2.0 Å"], "other_endings": [], "bonding": "shortest distance across 1.83 Å (B–S, the film's atom first); contacts within 1.17 times their covalent radii and 0.7 Å of both atoms' shortest: B–S 8.1 per nm² at 1.83–1.98 Å, Ti–S 10.8 per nm² at 2.37–2.55 Å", "structure": {"cell_A": [[8.191, 0.0, 0.0], [0.386, 9.016, 0.0], [0.0, 0.0, 46.08]], "symbols": "S S S S S S S S V V V V S S S S S S S S S S S S S S S S V V V V S S S S S S S S S S S S S S S S V V V V S S S S S S S S S S S S S S S S V V V V S S S S S S S S B Ti B B Ti B B Ti B B Ti B B Ti B B Ti B B Ti B B Ti B B Ti B B Ti B B Ti B B Ti B B Ti B B Ti B B Ti B B Ti B B Ti B B Ti B B Ti B B Ti B B Ti B B Ti B B Ti B B Ti B B Ti B B Ti B B Ti B B Ti B B Ti B B Ti B B Ti B B Ti B B Ti B B Ti B B Ti B B Ti B", "substrate_atoms": 80, "positions_from_the_learned_potential_A": [[8.23, 4.47, 6.64], [1.7, 1.77, 6.64], [4.49, 8.75, 6.67], [3.17, 3.03, 7.22], [5.24, 5.63, 7.28], [7.13, 3.15, 7.71], [3.03, 7.84, 7.74], [7.68, 7.79, 7.75], [7.26, 5.57, 8.51], [1.18, 3.15, 8.5], [2.95, 1.05, 8.52], [5.44, 7.63, 8.53], [5.03, 5.41, 9.28], [1.48, 5.37, 9.29], [5.19, 1.03, 9.31], [7.47, 7.57, 9.75], [0.95, 1.18, 9.8], [8.23, 4.45, 10.36], [2.45, 2.43, 10.37], [4.46, 8.75, 10.38], [1.91, 7.7, 12.18], [3.53, 5.01, 12.19], [5.95, 3.01, 12.2], [5.02, 6.27, 12.73], [7.11, 8.91, 12.79], [0.79, 6.42, 13.26], [4.52, 2.08, 13.27], [0.98, 2.04, 13.31], [0.93, 8.84, 14.04], [3.04, 6.4, 14.04], [4.82, 4.32, 14.05], [6.93, 1.88, 14.06], [6.88, 8.68, 14.79], [3.34, 8.64, 14.82], [7.07, 4.29, 14.83], [0.75, 1.81, 15.31], [2.84, 4.45, 15.36], [1.91, 7.71, 15.9], [4.33, 5.71, 15.9], [5.95, 3.01, 15.91], [3.46, 1.95, 17.81], [5.47, 8.28, 17.82], [7.89, 6.27, 17.82], [6.57, 0.52, 18.36], [0.47, 3.16, 18.41], [2.34, 0.67, 18.89], [6.46, 5.34, 18.9], [2.92, 5.31, 18.93], [2.48, 3.09, 19.66], [4.59, 0.65, 19.67], [6.76, 7.58, 19.68], [0.67, 5.15, 19.68], [0.24, 2.93, 20.41], [4.89, 2.89, 20.45], [0.82, 7.56, 20.46], [2.68, 5.08, 20.93], [4.78, 7.71, 20.99], [3.46, 1.96, 21.52], [6.27, 8.97, 21.53], [7.89, 6.28, 21.54], [5.36, 5.49, 23.69], [7.04, 2.77, 23.42], [1.25, 0.9, 23.69], [0.18, 3.87, 24.47], [2.23, 6.5, 23.81], [4.07, 4.06, 24.31], [8.33, 8.7, 24.3], [4.52, 8.35, 24.63], [3.94, 6.19, 25.47], [6.18, 3.84, 25.33], [7.82, 1.75, 25.42], [2.39, 8.36, 25.32], [1.58, 6.21, 25.7], [6.19, 5.91, 26.6], [1.85, 1.4, 26.61], [3.58, 7.74, 27.28], [5.5, 1.73, 25.8], [3.42, 4.33, 27.25], [7.5, 3.24, 27.27], [7.72, 8.84, 27.26], [5.81, 2.97, 39.44], [4.21, 4.47, 39.14], [6.49, 4.47, 38.97], [7.57, 4.47, 37.49], [5.74, 2.96, 37.13], [8.06, 2.96, 36.82], [5.11, 4.47, 35.45], [7.43, 4.46, 35.12], [5.59, 2.96, 34.78], [6.68, 2.96, 33.42], [4.97, 4.46, 33.09], [7.29, 4.46, 32.76], [4.22, 2.96, 31.4], [6.55, 2.96, 31.07], [4.82, 4.46, 30.71], [5.91, 4.46, 29.36], [4.07, 2.95, 29.07], [6.36, 2.96, 28.74], [5.94, 5.98, 39.44], [4.33, 7.48, 39.14], [6.62, 7.47, 38.97], [7.7, 7.47, 37.49], [5.86, 5.97, 37.13], [8.19, 5.97, 36.82], [5.24, 7.47, 35.45], [7.56, 7.47, 35.12], [5.72, 5.96, 34.78], [6.81, 5.97, 33.42], [5.1, 7.46, 33.09], [7.42, 7.47, 32.76], [4.34, 5.96, 31.38], [6.67, 5.96, 31.06], [4.96, 7.45, 30.71], [6.03, 7.44, 29.32], [4.19, 5.94, 28.99], [6.47, 5.93, 28.55], [1.78, 4.47, 39.44], [8.37, 5.97, 39.14], [2.46, 5.97, 38.97], [3.54, 5.97, 37.49], [1.7, 4.47, 37.13], [4.03, 4.46, 36.82], [1.08, 5.97, 35.45], [3.4, 5.97, 35.12], [1.56, 4.46, 34.78], [2.65, 4.46, 33.42], [0.94, 5.97, 33.09], [3.26, 5.96, 32.75], [0.2, 4.46, 31.41], [2.51, 4.45, 31.06], [0.81, 5.96, 30.74], [1.85, 5.96, 29.3], [8.23, 4.48, 29.14], [2.29, 4.44, 28.69], [6.07, 8.98, 39.44], [4.08, 1.47, 39.14], [6.36, 1.46, 38.97], [7.44, 1.46, 37.49], [5.99, 8.97, 37.13], [8.31, 8.97, 36.82], [4.98, 1.46, 35.45], [7.3, 1.46, 35.12], [5.85, 8.97, 34.78], [6.94, 8.97, 33.42], [4.84, 1.46, 33.09], [7.16, 1.45, 32.75], [4.49, 8.97, 31.41], [6.8, 8.96, 31.06], [4.71, 1.46, 30.73], [5.77, 1.45, 29.3], [4.33, 8.99, 29.13], [6.58, 8.95, 28.69], [1.91, 7.48, 39.44], [8.49, 8.98, 39.14], [2.59, 8.97, 38.97], [3.67, 8.98, 37.49], [1.83, 7.47, 37.13], [4.16, 7.47, 36.82], [1.21, 8.97, 35.45], [3.53, 8.97, 35.12], [1.69, 7.47, 34.78], [2.78, 7.47, 33.42], [1.07, 8.97, 33.09], [3.39, 8.97, 32.76], [0.32, 7.47, 31.41], [2.64, 7.47, 31.07], [0.92, 8.97, 30.72], [2.01, 8.97, 29.36], [8.35, 7.46, 29.09], [2.44, 7.46, 28.74], [1.65, 1.47, 39.44], [8.24, 2.97, 39.14], [2.33, 2.96, 38.97], [3.41, 2.97, 37.49], [1.58, 1.46, 37.13], [3.9, 1.46, 36.82], [0.95, 2.96, 35.45], [3.27, 2.96, 35.12], [1.43, 1.46, 34.78], [2.52, 1.46, 33.42], [0.81, 2.96, 33.09], [3.13, 2.96, 32.76], [8.24, 1.46, 31.38], [2.38, 1.45, 31.06], [0.68, 2.95, 30.72], [1.74, 2.94, 29.32], [8.1, 1.43, 28.99], [2.17, 1.42, 28.55]], "relaxed_positions_A": [[8.23, 4.47, 6.64], [1.7, 1.77, 6.64], [4.49, 8.75, 6.67], [3.17, 3.03, 7.22], [5.24, 5.63, 7.28], [7.13, 3.15, 7.71], [3.03, 7.84, 7.74], [7.68, 7.79, 7.75], [7.26, 5.57, 8.51], [1.18, 3.15, 8.5], [2.95, 1.05, 8.52], [5.44, 7.63, 8.53], [5.03, 5.41, 9.28], [1.48, 5.37, 9.29], [5.19, 1.03, 9.31], [7.47, 7.57, 9.75], [0.95, 1.18, 9.8], [8.23, 4.45, 10.36], [2.45, 2.43, 10.37], [4.46, 8.75, 10.38], [1.91, 7.7, 12.18], [3.53, 5.01, 12.19], [5.95, 3.01, 12.2], [5.02, 6.27, 12.73], [7.11, 8.91, 12.79], [0.79, 6.42, 13.26], [4.52, 2.08, 13.27], [0.98, 2.04, 13.31], [0.93, 8.84, 14.04], [3.04, 6.4, 14.04], [4.82, 4.32, 14.05], [6.93, 1.88, 14.06], [6.88, 8.68, 14.79], [3.34, 8.64, 14.82], [7.07, 4.29, 14.83], [0.75, 1.81, 15.31], [2.84, 4.45, 15.36], [1.91, 7.71, 15.9], [4.33, 5.71, 15.9], [5.95, 3.01, 15.91], [3.46, 1.95, 17.81], [5.47, 8.28, 17.82], [7.89, 6.27, 17.82], [6.57, 0.52, 18.36], [0.47, 3.16, 18.41], [2.34, 0.67, 18.89], [6.46, 5.34, 18.9], [2.92, 5.31, 18.93], [2.48, 3.09, 19.66], [4.59, 0.65, 19.67], [6.76, 7.58, 19.68], [0.67, 5.15, 19.68], [0.24, 2.93, 20.41], [4.89, 2.89, 20.45], [0.82, 7.56, 20.46], [2.68, 5.08, 20.93], [4.78, 7.71, 20.99], [3.46, 1.96, 21.52], [6.27, 8.97, 21.53], [7.89, 6.28, 21.54], [5.33, 5.45, 23.66], [7.1, 2.78, 23.42], [1.33, 0.9, 23.67], [0.22, 3.9, 24.46], [2.25, 6.5, 23.83], [4.05, 4.04, 24.31], [8.36, 8.76, 24.26], [4.54, 8.33, 24.64], [3.94, 6.17, 25.48], [6.19, 3.83, 25.31], [7.84, 1.77, 25.43], [2.46, 8.37, 25.29], [1.55, 6.22, 25.69], [6.22, 5.91, 26.58], [1.89, 1.41, 26.6], [3.57, 7.72, 27.29], [5.52, 1.73, 25.74], [3.43, 4.34, 27.27], [7.48, 3.23, 27.29], [7.73, 8.83, 27.27], [5.82, 2.98, 39.48], [4.21, 4.48, 39.17], [6.5, 4.47, 39.0], [7.57, 4.48, 37.52], [5.74, 2.97, 37.16], [8.06, 2.97, 36.85], [5.11, 4.47, 35.48], [7.44, 4.47, 35.15], [5.6, 2.96, 34.81], [6.68, 2.97, 33.46], [4.97, 4.47, 33.11], [7.29, 4.46, 32.78], [4.22, 2.96, 31.42], [6.55, 2.97, 31.08], [4.82, 4.46, 30.72], [5.91, 4.46, 29.36], [4.07, 2.95, 29.09], [6.35, 2.96, 28.74], [5.94, 5.98, 39.48], [4.34, 7.48, 39.17], [6.63, 7.48, 39.0], [7.7, 7.48, 37.52], [5.87, 5.97, 37.16], [8.19, 5.97, 36.85], [5.24, 7.48, 35.48], [7.56, 7.47, 35.15], [5.72, 5.97, 34.81], [6.81, 5.97, 33.46], [5.1, 7.47, 33.11], [7.42, 7.47, 32.78], [4.34, 5.97, 31.4], [6.66, 5.96, 31.07], [4.96, 7.46, 30.72], [6.02, 7.44, 29.32], [4.19, 5.94, 29.01], [6.47, 5.93, 28.55], [1.79, 4.48, 39.48], [8.37, 5.98, 39.17], [2.47, 5.97, 39.0], [3.54, 5.98, 37.52], [1.71, 4.47, 37.16], [4.03, 4.47, 36.85], [1.08, 5.97, 35.48], [3.4, 5.97, 35.15], [1.56, 4.47, 34.81], [2.65, 4.47, 33.46], [0.94, 5.97, 33.12], [3.26, 5.97, 32.78], [0.2, 4.46, 31.43], [2.51, 4.45, 31.07], [0.81, 5.96, 30.75], [1.85, 5.96, 29.33], [8.23, 4.48, 29.16], [2.27, 4.44, 28.69], [6.07, 8.99, 39.48], [4.08, 1.47, 39.17], [6.37, 1.47, 39.0], [7.44, 1.47, 37.52], [6.0, 8.98, 37.16], [8.32, 8.98, 36.85], [4.98, 1.47, 35.48], [7.31, 1.46, 35.15], [5.85, 8.98, 34.81], [6.94, 8.98, 33.46], [4.84, 1.46, 33.12], [7.17, 1.46, 32.78], [4.49, 8.97, 31.42], [6.8, 8.96, 31.06], [4.72, 1.46, 30.75], [5.76, 1.45, 29.33], [4.33, 8.99, 29.14], [6.57, 8.95, 28.68], [1.91, 7.48, 39.48], [8.5, 8.98, 39.17], [2.59, 8.98, 39.0], [3.67, 8.98, 37.52], [1.84, 7.48, 37.16], [4.16, 7.48, 36.85], [1.21, 8.98, 35.48], [3.53, 8.98, 35.15], [1.69, 7.47, 34.81], [2.78, 7.48, 33.46], [1.07, 8.98, 33.11], [3.39, 8.97, 32.78], [0.32, 7.47, 31.42], [2.64, 7.48, 31.08], [0.92, 8.97, 30.73], [2.0, 8.97, 29.37], [8.35, 7.47, 29.11], [2.43, 7.46, 28.75], [1.66, 1.47, 39.48], [8.24, 2.97, 39.17], [2.34, 2.97, 39.0], [3.41, 2.97, 37.52], [1.58, 1.47, 37.16], [3.9, 1.46, 36.85], [0.95, 2.97, 35.48], [3.28, 2.97, 35.15], [1.44, 1.46, 34.81], [2.52, 1.46, 33.46], [0.81, 2.96, 33.11], [3.13, 2.96, 32.78], [8.24, 1.46, 31.4], [2.38, 1.46, 31.07], [0.67, 2.95, 30.72], [1.74, 2.94, 29.33], [8.1, 1.44, 28.99], [2.18, 1.43, 28.56]], "largest_force_eV_per_A": 0.036}, "notes_on_the_results": {"warnings": ["The joined cell has rearranged, moving an atom of S in VS₄ by 2.2 Å, and another search could end elsewhere.", "The crystals have begun to react or mix, and the values include that. These atoms have lost at least half of their shortest bonds to their own crystal, and are bonded to the other: 6 S of VS₄ (from S to B)."]}, "run_times": ["structure search with the learned potential PET-MAD and D3 (188 atoms): 285 s on 16 vCPUs (Intel Xeon).", "r²SCAN+rVV10 potentials and edges of a bulk crystal in our DFT code (20 atoms): 10 s on 16 vCPUs (AMD EPYC).", "HSE06 band edges of a bulk crystal in our DFT code (20 atoms): 15 s on 16 vCPUs (AMD EPYC).", "r²SCAN+rVV10 relaxation of a slab in our DFT code, 3 runs (80 to 188 atoms): 71 to 369 s each on 16 vCPUs (AMD EPYC).", "r²SCAN+rVV10 single point of a slab in our DFT code, 3 runs (80 to 188 atoms): 57 to 434 s each on 16 vCPUs (AMD EPYC)."]}